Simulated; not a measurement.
{"formula": "In4SiS4", "space_group": "Cc", "property": "Seebeck coefficient against doping and temperature", "of": {"carriers": "electrons"}, "method": {"name": "Boltzmann equation at a constant relaxation time, on HSE06's bands with spin–orbit coupling, as our own script fitted them to its levels and r²SCAN's", "program": "The DFT code and BoltzTraP2 26.3.1", "known_error": "In our tests on 16 doped crystals with gaps under 1 eV in r²SCAN, it missed 66 measured coefficients by 20 μV/K in the median, and nine in ten by under 70. Our checks add no k-points between the lines that a note describes, so a value can occasionally be off by several times what they show, above all where many bands cross near an edge, as in a supercell."}, "notes": ["Each mass is that of one parabolic band with as many electrons and the same conductivity or Seebeck coefficient. Those are of the electrons alone, and count the undoped crystal's own among them.", "The values without an axis are for grains of all orientations side by side. In so low a symmetry the axes are the conductivity's principal ones, which are found anew at each doping and temperature.", "While one sign of carrier conducts, the coefficient depends on how the relaxation time changes with energy, and not on its length. The second set of values has scattering in proportion to the density of states, which in doped crystals missed measurements by more, nearly always falling short, and sometimes had the wrong sign.", "The highest power factor is sought among the dopings of 10¹⁷ to 10²¹ per cm³ that give the coefficient the carriers' own sign, and leave the Fermi level within 0.5 eV of the gap.", "Doping only moves the Fermi level in the static crystal's bands, which is crude at 10²¹ per cm³. Phonon drag and polarons are left out, and whether the crystal can be so doped or so heated isn't calculated."], "caution": "Some of these results are doubtful; see the notes after them.", "structure": {"cell": {"a": 13.619, "b": 10.829, "c": 6.843, "beta": 115.15}, "sites": [["In", "4a", 0, 0.1101, 0], ["In", "4a", 0.1755, 0.3877, 0.2787], ["In", "4a", 0.0449, 0.3902, 0.5886], ["In", "4a", 0.2329, 0.1072, 0.4587], ["Si", "4a", 0.3114, 0.2576, 0.9741], ["S", "4a", 0.1522, 0.19, 0.7898], ["S", "4a", 0.3097, 0.4426, 0.0816], ["S", "4a", 0.4018, 0.2462, 0.7841], ["S", "4a", 0.3974, 0.1483, 0.2538]], "relaxed_in": "r²SCAN+rVV10", "starting_structure": "a guess, made by putting other elements into another crystal's structure, and relaxing or resizing it with learned potentials"}, "values": {"net_doping_per_cm3": [1e+18, 1e+19, 1e+20, 1e+21], "seebeck_coefficient_microvolt_per_K": {"300 K": [-573, -377, -196, -49], "600 K": [-662, -464, -268, -82], "900 K": [-657, -499, -302, -106]}, "seebeck_coefficient_with_scattering_by_density_of_states_microvolt_per_K": {"300 K": [-486, -293, -130, -27], "600 K": [-600, -403, -215, -65], "900 K": [-598, -459, -265, -93]}, "seebeck_coefficient_by_axis_microvolt_per_K": {"best conducting": {"300 K": [-575, -378, -197, -48], "600 K": [-661, -463, -267, -79], "900 K": [-678, -497, -299, -102]}, "second": {"300 K": [-565, -369, -189, -46], "600 K": [-655, -457, -262, -77], "900 K": [-613, -493, -296, -101]}, "third": {"300 K": [-585, -390, -212, -57], "600 K": [-679, -481, -285, -97], "900 K": [-682, -517, -319, -123]}}, "conductivity_over_relaxation_time_1e18_per_ohm_m_s": {"300 K": [0.032, 0.32, 3.2, 27], "600 K": [0.029, 0.29, 2.9, 24], "900 K": [0.027, 0.26, 2.5, 21]}, "conductivity_over_relaxation_time_by_axis_1e18_per_ohm_m_s": {"best conducting": {"300 K": [0.048, 0.48, 4.8, 41], "600 K": [0.044, 0.44, 4.3, 35], "900 K": [0.039, 0.38, 3.7, 30]}, "second": {"300 K": [0.035, 0.35, 3.4, 27], "600 K": [0.03, 0.3, 2.9, 23], "900 K": [0.027, 0.25, 2.5, 20]}, "third": {"300 K": [0.014, 0.14, 1.4, 15], "600 K": [0.014, 0.14, 1.4, 13], "900 K": [0.014, 0.14, 1.3, 12]}}, "undoped_seebeck_coefficient_microvolt_per_K": {"600 K": 131, "900 K": 78}, "undoped_seebeck_coefficient_with_scattering_by_density_of_states_microvolt_per_K": {"600 K": 360, "900 K": 242}, "undoped_seebeck_coefficient_by_axis_microvolt_per_K": {"best conducting": {"600 K": 496, "900 K": 352}, "second": {"600 K": -285, "900 K": -235}, "third": {"600 K": -217, "900 K": -170}}, "undoped_conductivity_over_relaxation_time_1e18_per_ohm_m_s": {"600 K": 0.0001, "900 K": 0.0081}, "undoped_conductivity_over_relaxation_time_by_axis_1e18_per_ohm_m_s": {"best conducting": {"600 K": 0.00016, "900 K": 0.013}, "second": {"600 K": 0.0001, "900 K": 0.0082}, "third": {"600 K": 4.6e-05, "900 K": 0.0036}}, "undoped_carriers_of_each_sign_per_cm3": {"600 K": 1500000000000000.0, "900 K": 1.4e+17}, "fermi_level_above_the_conduction_band_bottom_eV": {"300 K": [-0.1, -0.03, 0.04, 0.18], "600 K": [-0.26, -0.14, -0.01, 0.17], "900 K": [-0.45, -0.27, -0.08, 0.15]}, "conductivity_mass_in_electron_masses": {"300 K": [0.88, 0.88, 0.88, 1.0], "600 K": [0.96, 0.96, 0.97, 1.2], "900 K": [1.1, 1.1, 1.1, 1.4]}, "seebeck_mass_in_electron_masses": {"300 K": [1.8, 1.9, 2.0, 1.6], "600 K": [1.8, 1.8, 1.8, 1.4], "900 K": [1.6, 1.6, 1.6, 1.3]}, "highest_power_factor_over_relaxation_time_1e10_W_per_m_K2_s": {"300 K": 14, "600 K": 27, "900 K": 32}, "doping_at_that_power_factor_per_cm3": {"300 K": 3e+20, "600 K": 3e+20, "900 K": 4e+20}, "seebeck_coefficient_at_that_power_factor_microvolt_per_K": {"300 K": -133, "600 K": -170, "900 K": -184}, "gap_of_these_bands_eV": 1.18}, "ground_state": {"method": "r²SCAN+rVV10", "program": "dft", "energy_above_hull_meV_per_atom": 93, "magnetic_order": "none"}, "notes_on_the_results": {"notes": ["The bands are r²SCAN's, corrected by a fit to HSE06's own levels at 36 k-points. Near the edges the fit misses a point that is left out of it by about 4 meV, on average.", "The bands have a gap of 1.18 eV, against a gap of 0.98 eV in r²SCAN with spin–orbit coupling.", "Within 0.3 eV of their bottom, the conduction bands have minima at a point near k = (0.33, 0, −0.12) (2 valleys, in one spin–orbit branch), at Γ (one valley, in one spin–orbit branch, 0.01 eV higher) and at the zone-boundary point k = (0.5, 0.5, −0.5) (2 valleys, 0.09 eV higher). Here k is in the reciprocal axes of the conventional cell. Valleys with a barrier of under 15 meV between them count as one. Where the coupling parts the spins, a valley that is named for a point may lie beside it. Where two bands cross, the interpolation can make the crossing look like a valley.", "The sums count the calculated bands' states within 1.2 eV of the band edges, with BoltzTraP2's limit on the Fermi function's argument (fd._FD_XMAX) set to 60. For the second set, our script finds the mean squared velocity at each energy in bins of 0.005 meV, on up to eight randomly shifted k-meshes.", "BoltzTraP2 interpolated the bands from 1,153 k-points that symmetry leaves distinct, and misses further points near the edges by about 1 meV. The crystal's lattice planes lie up to 8.1 Å apart, so each k-point near a band edge was put on a line of 16 across the zone, at right angles to those planes. As a check, the sums were repeated with lines of half as many, with other random shifts. That changes the given tables of Seebeck coefficients and conductivities by 1% or less, with a coefficient's size taken as at least 86 μV/K and at most 500.", "The undoped crystal's own electrons and holes change the coefficient by 10 μV/K or more up to 10¹⁸ per cm³ at 900 K, and the second set's often at heavier doping and lower temperature too. Those values hang on the gap, and on giving electrons and holes the same relaxation time.", "The undoped values hang on the gap, and the coefficient above all on the assumption that electrons and holes have the same relaxation time. At 600 K they hold only for a perfect crystal, since a real one's defects can outnumber so few carriers. At 300 K so few carriers cross the gap that they aren't given.", "The remaining notes are on the crystal's structure and ground state.", "The crystal's relaxation moved far from the starting structure.", "At its size, the gap in r²SCAN+rVV10 is typically 20 to 40% too narrow, by our tests, and can be under half the real one."]}, "run_times": {"this_property": ["r²SCAN single point (18 atoms, 24 k-points): 30 s on 4 vCPUs (AMD EPYC).", "r²SCAN single point (18 atoms, 96 k-points): 18 s on 16 vCPUs (AMD EPYC).", "r²SCAN single point with band energies, 3 runs (18 atoms, 24 k-points): from 14 s (bands at 23 k-points) to 23 s (bands at 67 k-points) on 16 vCPUs (AMD EPYC), summing to 56 s.", "r²SCAN single point with band energies (18 atoms, 24 k-points, bands at 15 k-points): 46 s on 4 vCPUs (AMD EPYC).", "r²SCAN+SOC single point with band energies, 8 runs (18 atoms, 24 k-points): from 18 s (bands at 6 k-points) to 1.8 min (bands at 91 k-points) on 16 vCPUs (AMD EPYC), summing to 9.5 min.", "Gaussian-process model of a hybrid's correction to the bands, 3 runs: 3 to 4 s each on 4 vCPUs (Intel Xeon), summing to 11 s.", "HSE06+SOC single point with band energies, 3 runs (18 atoms, 12 k-points, light settings): from 2.5 min (bands at 9 k-points) to 3.3 min (bands at 12 k-points) on 32 vCPUs (AMD EPYC), summing to 8.9 min.", "r²SCAN+SOC single point with band energies, 8 runs (18 atoms, 24 k-points): from 96 s (bands at 89 k-points) to 2.5 min (bands at 90 k-points) on 16 vCPUs (Intel Xeon), summing to 17 min.", "BoltzTraP2, band interpolation and Boltzmann transport, 2 runs (18 atoms, 18 bands): 14 s (952 irreducible k-points) and 19 s (1,153 irreducible k-points) on 4 vCPUs (AMD EPYC).", "BoltzTraP2, band interpolation and search for valleys (18 atoms, 18 bands, 441 irreducible k-points): 5 s on 4 vCPUs (AMD EPYC).", "Together these used 12 vCPU-hours."]}}